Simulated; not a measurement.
{"property": "how strain changes a point defect's energies", "host": "zinc-blende GaP", "formula": "GaP", "defect": "Se on a site of P", "symbol": "Se_P", "method": "Plane-wave PAW DFT, in a supercell of 256 sites with one k-point away from Γ, Gaussian smearing of 0.01 eV and no symmetry, at 0 K and without vibrations, dispersion or spin–orbit coupling. Each charge starts from its own lowest site, structure and spin, which a search of many sites, rebonded shapes and random moves had found in r²SCAN and HSE06, without strain and with an older build. HSE06 relaxed the atoms to 0.005 eV/Å without strain, and to 0.01 at each strain of the series. DD-r²SCAN and r²SCAN each moved the atoms again, without strain. Each method has its own lattice and elastic constants, and its cutoff's middle is 390 eV in HSE06, 450 eV in DD-r²SCAN and 450 eV in r²SCAN. DD-r²SCAN is a dielectric-dependent global hybrid on r²SCAN, whose 10.7% of exact exchange is the inverse of r²SCAN's optical permittivity. G₀W₀ gives only the slope of the host's gap, on r²SCAN's orbitals and lattice and among 6×6×6 k-points. Each relaxed cell was searched for lower electronic states. A strained one starts from the unstrained structure and magnetic order, so another form may come lower under strain. Dipoles come from the stress less the perfect supercell's, averaged over the defect's own symmetry. Charged formation energies have Kumagai and Oba's correction, with r²SCAN's static permittivity and its slope in the strain. Their dipoles take the band edge's own slope, in place of the program's estimated offset.", "known_error": "Against measurements, and as a share of their mean size, HSE06 missed the volumes of 12 dopants in Si, Ge, GaAs and diamond by 20% on average, the pressure shifts of 16 levels in Si, Ge, GaAs and InP by 19%, and the traceless dipoles of 6 defects in Si and diamond by 26%, with every clear sign right. Most of those levels' shifts are largely the band's own. No other host was checked, and so no oxide or nitride.", "definitions": "Strain and stress are positive in tension. The conventional cell's a lies along x and its b in the plane of x and y, and tensors are listed as xx, yy, zz, yz, xz and xy. The elastic dipole is minus the formation energy's slope in the strain, with the atoms' chemical potentials fixed. The relaxation volume is that energy's slope in the pressure, where 1 Å³ is 6.24 meV/GPa. It's the crystal's change of volume at a fixed number of sites. An atom's listed neighbours are only its nearest, and may leave out bonds that are over about a tenth longer. A charged defect's values depend on where its electrons go, and have the Fermi level tied to the valence band's top unless they name the conduction band. Where a strain splits either edge, dipoles and slopes take its mean, while the series takes the highest valence state and the lowest conduction one. Under biaxial strain the crystal is a film on the named plane with a free face, and under uniaxial stress a bar along the named direction with free sides, both by linear elasticity.", "notes": [], "host_crystal": {"space_group": "F-43m", "a_b_c_Å": {"HSE06": [5.465, 5.465, 5.465], "DD-r²SCAN": [5.444, 5.444, 5.444], "r²SCAN": [5.452, 5.452, 5.452]}, "volume_per_atom_Å3": {"HSE06": 20.4, "DD-r²SCAN": 20.17, "r²SCAN": 20.26}, "bulk_modulus_GPa": {"HSE06": 88, "DD-r²SCAN": 91, "r²SCAN": 88}, "elastic_constants_in_HSE06_GPa": {"C11": 142, "C12": 61, "C44": 72}, "band_gap_eV": {"HSE06": 2.27, "DD-r²SCAN": 2.35, "r²SCAN": 1.85}, "gap_under_pressure_meV_per_GPa": {"HSE06": -20.1, "DD-r²SCAN": -17.8, "r²SCAN": -19.1, "G₀W₀": -13.3}, "dipole_to_add_per_unit_charge_for_the_conduction_band_in_HSE06_eV": [-1.8, -1.8, -1.8, 0.0, 0.0, 0.0]}, "states": [{"charge": 1, "net_spin_μB": 0, "structure_in_HSE06": {"point_group_within_0.04_Å": "-43m", "in_words": "One Se has 4 Ga at 2.53 Å, and lies on a site of P, which in the perfect crystal has 4 neighbours at a mean 2.37 Å.", "nearest_atoms_Å": ["Se 0.00 0.00 0.00", "Ga 1.46 -1.46 -1.46", "Ga -1.46 1.46 -1.46", "Ga -1.46 -1.46 1.46", "Ga 1.46 1.46 1.46"]}, "Bader_charges_and_volumes_in_HSE06": "Se -0.85 e and 29.7 Å³; the perfect host's Ga +0.97 e and 14.6 Å³; the perfect host's P -0.97 e and 26.2 Å³", "elastic_dipole_eV": {"HSE06": [4.2, 4.2, 4.2, 0.0, 0.0, 0.0], "DD-r²SCAN": [4.2, 4.2, 4.2, 0.0, 0.0, 0.0], "r²SCAN": [4.3, 4.3, 4.3, 0.0, 0.0, 0.0]}, "relaxation_volume_Å3": {"HSE06": 7.6, "DD-r²SCAN": 7.4, "r²SCAN": 7.8}, "relaxation_volume_with_the_Fermi_level_at_the_conduction_band_Å3": {"HSE06": 4.4, "DD-r²SCAN": 4.6, "r²SCAN": 4.7}, "slopes_of_the_formation_energy": {"meV_per_%_of_biaxial_strain": {"(0 0 1)": {"HSE06": -47, "DD-r²SCAN": -48, "r²SCAN": -49}}, "meV_per_%_of_strain_under_uniaxial_stress": {"[1 1 0]": {"HSE06": -23, "DD-r²SCAN": -24, "r²SCAN": -24}}}}], "agreement_of_the_methods": "Each of the defect's volumes and slopes has 3 methods. Of the 4 that aren't close to zero, they agree on every sign, and their range is a median 4% of the largest size.", "series_in_HSE06": {"hydrostatic_pressure": {"volume_change_%": [-1.5, 0.0, 1.5], "pressure_GPa": [1.36, 0.0, -1.27], "band_gap_eV": [2.246, 2.271, 2.295], "charge_+1": {"change_in_formation_energy_meV": [62, 0, -61], "the_same_at_the_conduction_band_meV": [38, 0, -37], "mean_distance_from_Se_to_its_4_nearest_Ga_Å": [2.517, 2.531, 2.545]}}, "biaxial_strain_on_(0 0 1)": {"strain_%": [-2.0, -1.0, 0.0, 1.0, 2.0], "stress_GPa": [-3.21, -1.55, 0.0, 1.46, 2.82], "volume_change_per_unit_strain": 1.14, "band_gap_eV": [2.046, 2.16, 2.271, 2.114, 1.959], "rise_of_the_valence_top_beyond_its_mean_slope_meV": [81, 38, 0, 71, 139], "what_spin–orbit_coupling_would_add_to_that_rise_meV": [0, 0, 0, -18, -24], "charge_+1": {"change_in_formation_energy_meV": [172, 85, 0, 23, 40], "the_same_at_the_conduction_band_meV": [-53, -26, 0, -134, -272], "mean_distance_from_Se_to_its_4_nearest_Ga_Å": [2.51, 2.52, 2.531, 2.542, 2.553]}}, "uniaxial_stress_along_[1 1 0]": {"strain_%": [-1.0, 0.0, 1.0], "stress_GPa": [-1.5, 0.0, 1.44], "volume_change_per_unit_strain": 0.56, "band_gap_eV": [2.175, 2.271, 2.183], "rise_of_the_valence_top_beyond_its_mean_slope_meV": [60, 0, 34], "what_spin–orbit_coupling_would_add_to_that_rise_meV": [-17, 0, -6], "charge_+1": {"change_in_formation_energy_meV": [83, 0, 10], "the_same_at_the_conduction_band_meV": [-13, 0, -78], "mean_distance_from_Se_to_its_4_nearest_Ga_Å": [2.526, 2.531, 2.537]}}}, "run_times": ["HSE06 relaxation and search for lower states of the perfect supercell, in the DFT code (256 atoms): 56 s on one H200.", "HSE06 relaxation and search for lower states, in the DFT code (256 atoms): 76 s on one H100.", "HSE06 relaxations and searches for lower states under strain of the perfect supercell, in the DFT code, 2 runs (256 atoms): 99 to 100 s each on one H200.", "HSE06 relaxations and searches for lower states under strain of the perfect supercell, in the DFT code (256 atoms): 179 s on one H100.", "HSE06 relaxations and searches for lower states under strain, in the DFT code (256 atoms): 474 s on one H100.", "DD-r²SCAN relaxation and search for lower states of the perfect supercell, in the DFT code (256 atoms): 72 s on one H100.", "DD-r²SCAN relaxation and search for lower states, in the DFT code (256 atoms): 83 s on one H100.", "r²SCAN relaxation and search for lower states of the perfect supercell, in the DFT code (256 atoms): 176 s on 32 vCPUs (AMD EPYC).", "r²SCAN relaxation and search for lower states, in the DFT code (256 atoms): 289 s on 32 vCPUs (AMD EPYC 9755)."]}